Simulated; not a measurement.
{"property": "nucleation of a metal on a surface: a small cluster, flat against heaped", "metal": "Bi", "atoms": 5, "substrate": "monolayer MoSe₂", "series": ["Bi clusters on monolayer MoSe₂, by the number of atoms", "Clusters of 5 atoms on monolayer MoSe₂, by the metal", "Clusters of 5 Bi atoms, by the substrate"], "slab": "It's one free-standing layer. Its cell has 48 atoms.", "method": "Plane-wave PAW DFT, with a dipole correction, a 2×2 k-mesh and 0.03 eV of Gaussian smearing, from which the energies are extrapolated to none. r²SCAN+rVV10 (cutoff 450 eV) chose the structures. PBEsol (420 eV) and rev-vdW-DF2 (420 eV) relaxed those again wherever they give a value, with no wider search. Each of these has its own lattice constant. In the DFT code each final energy had a search for lower electronic states with collinear spins, which doesn't try every magnetic order. There is no spin–orbit, zero-point or thermal term, and no vibrations were calculated. The free atom is in each method's lowest state, which needn't be the real atom's.", "search": "The learned potentials PET-MAD-S v1.6.0 and PET-OMat-S v1.0.0 (with D3) and a third one relaxed 486 random, grown and altered starts, and any that split or came within 4.3 Å of its periodic image was dropped. r²SCAN+rVV10 at 450 eV on a 1×1 k-mesh shifted off Γ began to relax 19 of their low structures, and went on with 13, of which 4 had the full settings. A potential also chose some of the relaxations' steps, but every structure here ends on DFT's own forces (at most 0.06 eV/Å, or 0.08 in the other relaxed methods).", "definitions": "A cluster is heaped if an atom sits on top of others, or stands over 1.2 Å above one and clearly further from the slab, so an upright one counts. Any other is called flat, and can be tilted, puckered or even three-dimensional. Either may be a saddle. One under which a bond of the slab has parted counts apart, as reacted. Reactions, alloying and defects weren't searched for. But for their difference, the energies are of the lower of flat and heaped, and a positive binding is a gain.", "known_errors": "This method missed our own marks against measurements. In r²SCAN+rVV10, dimers' binding on metals had a median error of 47% (0.09 eV; always guessing the measured median gives 34%), too strong in 6 of 14, with the right sign in 10 of 11 changes over 0.1 eV. Lone atoms' binding, nearly all on metals, had a median error of 26% (0.53 eV; always guessing the measured median gives 15%), too strong in 21 of 26, with the right sign in 48 of 62 changes over 0.1 eV. Whether the flat cluster of six is the lower gave the observed wetting in 50 of 59 pairs, and wrongly said 'wets' in 9 and 'does not wet' in 0, while guessing that metals alone are wetted gets 50. No nitride, silica or passivated face was among these. A search of twice the effort from another seed, on 25 random pairs of this sort, ended over 0.1 eV lower for 8 of 129 structures and as much higher for 1 (by at most 1.2 eV, or 11% of that one's binding against free atoms). It found 6 forms that the first hadn't, and missed 3. With a denser mesh (and a metal one layer thicker) or a wider sheet, the binding per atom of 12 clusters of four against free atoms moved by at most 0.09 eV (2%). Heaped less flat moved by at most 0.11 eV (10% of its mean size), but for one case whose new search missed the lowest heap, by 2.0 eV.", "energies_eV": {"binding per atom, against lone adatoms": {"r²SCAN+rVV10": 1.7, "PBEsol": 2.02, "rev-vdW-DF2": 1.89}, "binding of the last atom, against a lone adatom": {"r²SCAN+rVV10": 1.25, "PBEsol": 1.54, "rev-vdW-DF2": 1.44}, "binding per atom, against free atoms": {"r²SCAN+rVV10": 2.03, "PBEsol": 2.37, "rev-vdW-DF2": 2.3}, "binding against two clusters, of 3 and 2 atoms": {"r²SCAN+rVV10": 2.32, "PBEsol": 2.44, "rev-vdW-DF2": 2.12}}, "agreement_on_the_sign": {"binding per atom, against lone adatoms": "all 3 methods agree"}, "forms_not_found": {"flat": "Of the flat structures that r²SCAN+rVV10 followed, 8 became heaped."}, "structures_in_r²SCAN+rVV10": {"surface_cell_ang": [[13.22, 0.0], [6.61, 11.44]], "heaped": {"shape": "three-dimensional", "raised_atoms": 1, "distances_between_neighbours_ang": [2.97, 3.0, 3.0, 3.02, 3.02, 3.04, 3.04], "each_atom's_nearest_in_the_slab_ang": ["Se 3.95", "Se 3.75", "Se 5.89", "Se 3.88", "Se 3.43"], "heights_over_the_clean_slab's_highest_atom_but_H_ang": [3.72, 3.28, 5.86, 3.66, 2.95], "largest_move_of_a_slab_atom_but_H_ang": 0.01, "bader_charge_e": 0.27, "atoms'_Hirshfeld_moments_muB": [0.0, 0.1, 0.1, 0.0, 0.6], "moment_of_the_cell_muB": 1.0, "highest_filled_and_lowest_empty_level_on_the_mesh_from_the_vacuum_eV": [-4.33, -3.65], "binding_within_the_cluster_lifted_off_and_frozen_eV": 9.15, "binding_of_that_frozen_cluster_to_the_slab_eV": 0.99, "distance_to_its_periodic_image_ang": 9.2, "atoms_from_its_middle_ang": ["Bi 1.15 -1.65 -0.18", "Bi -1.77 -1.04 -0.61", "Bi -0.50 -0.26 1.96", "Bi -0.86 1.81 -0.23", "Bi 1.98 1.14 -0.95"], "nearest_slab_atoms_ang": ["Se 1.70 2.86 -3.89", "Se 3.36 -0.01 -3.89", "Se 0.06 0.00 -3.90", "Se -3.25 0.00 -3.90", "Se -1.60 -2.86 -3.90", "Se -1.60 2.86 -3.90"]}}, "lone_adatom": {"binding_against_the_free_atom_eV": {"r²SCAN+rVV10": 0.33, "PBEsol": 0.35, "rev-vdW-DF2": 0.41}, "in_r²SCAN+rVV10": {"each_atom's_nearest_in_the_slab_ang": ["Se 3.54"], "heights_over_the_clean_slab's_highest_atom_but_H_ang": [2.98], "largest_move_of_a_slab_atom_but_H_ang": 0.01, "bader_charge_e": 0.12, "atoms'_Hirshfeld_moments_muB": [2.5], "moment_of_the_cell_muB": 3.0, "highest_filled_and_lowest_empty_level_on_the_mesh_from_the_vacuum_eV": [-5.11, -3.81]}}, "free_atom's_unpaired_electrons": {"r²SCAN+rVV10": 3.0, "PBEsol": 3.0, "rev-vdW-DF2": 3.0, "HSE06+D3(BJ)": 3.0}, "clean_slab_in_r²SCAN+rVV10": {"band_edges_from_the_vacuum_on_a_3x3_mesh_through_Gamma_eV": [-5.58, -4.01]}, "other_runs": "Those of the lone adatom, the clean slab and the other references are in this pair's record of two atoms, and each smaller cluster's in its own.", "run_times": ["relaxations with a learned potential, and not DFT, 5 runs (53 atoms): 1 to 19 s each on one shared H100.", "search for a cluster's structures on the learned potential PET-MAD-S v1.6.0 (53 atoms): 335 s on 8 vCPUs (AMD EPYC).", "search for a cluster's structures on the learned potential PET-OMat-S v1.0.0 (53 atoms): 262 s on 8 vCPUs (AMD EPYC).", "r²SCAN+rVV10 points of a first look at a cluster, in the DFT code, 11 runs (53 atoms): 11 to 17 s each on one H100.", "r²SCAN+rVV10 points of a first look at a cluster (first steps chosen on PET-MAD-S v1.6.0, corrected to them), in the DFT code, 3 runs (53 atoms): 18 to 28 s each on one H100.", "r²SCAN+rVV10 points of a first look at a cluster (first steps chosen on PET-OMat-S v1.0.0, corrected to them), in the DFT code, 5 runs (53 atoms): 17 to 19 s each on one H100.", "r²SCAN+rVV10 points that relax a cluster, in the DFT code, 10 runs (53 atoms): 9 to 54 s each on one H100.", "r²SCAN+rVV10 points that relax a cluster (first steps chosen on PET-OMat-S v1.0.0, corrected to them), in the DFT code, 2 runs (53 atoms): 44 to 61 s each on one H100.", "r²SCAN+rVV10 points that relax a cluster, with the search for lower states, in the DFT code, 2 runs (53 atoms): 21 to 47 s each on one H100.", "r²SCAN+rVV10 points that relax a cluster, with the search for lower states (first steps chosen on PET-OMat-S v1.0.0, corrected to them), in the DFT code, 2 runs (53 atoms): 33 to 37 s each on one H100.", "PBEsol points that relax a cluster, with the search for lower states (first steps chosen on PET-OMat-S v1.0.0, corrected to them), in the DFT code (53 atoms): 23 s on one H100.", "rev-vdW-DF2 points that relax a cluster, with the search for lower states (first steps chosen on PET-OMat-S v1.0.0, corrected to them), in the DFT code (53 atoms): 27 s on one H100.", "r²SCAN+rVV10 single points of a cluster lifted off its slab, with the search for lower states, in the DFT code (5 atoms): 9 s on one H100."]}